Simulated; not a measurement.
{"formula": "Na3Lu(CO3)3", "space_group": "Ama2", "property": "effective masses", "method": {"name": "r²SCAN without spin–orbit coupling or phonons, as the bare bands' conductivity masses, averaged over each edge's carriers at 300 K", "program": "The DFT code and BoltzTraP2 26.3.1", "known_error": "We have no test on bands as narrow as its holes', whose masses depend strongly on the functional, and whose real carriers often hop as small polarons, while in our tests the electrons' masses of 12 semiconductors were 8% off HSE06's."}, "notes": ["A carrier's mass is the harmonic mean over directions.", "The distance to the next band is the least at one k-point, among the states within 0.1 eV of the edge.", "r²SCAN puts lutetium's filled 4f level too high, so it may form the valence top here or mix into it, where a real crystal's doesn't.", "The calculated cell is nearly 2 copies of a smaller one. That folds the bands, so the next band can be the same one, brought from another wavevector.", "The remaining notes are on the crystal's structure and ground state.", "The gap in r²SCAN is typically 20 to 30% too narrow, by our tests."], "values": {"electron_mass_mₑ": 0.79, "electron_masses_by_direction_mₑ": {"along b": 0.72, "along c": 0.75, "along a": 0.91}, "electron_density_of_states_mass_mₑ": 0.77, "effective_density_of_conduction_states_at_300_K_per_cm3": 1.7e+19, "distance_to_the_next_conduction_band_eV": 0.26, "hole_mass_mₑ": 3.3, "hole_masses_by_direction_mₑ": {"along a": 1.8, "along c": 4.7, "along b": 7.2}, "hole_density_of_states_mass_mₑ": 3.6, "effective_density_of_valence_states_at_300_K_per_cm3": 1.7e+20, "distance_to_the_next_valence_band_eV": 0.16}, "structure": {"cell": {"a": 9.78, "b": 10.816, "c": 6.956}, "sites": [["Na", "4a", 0, 0, 0], ["Na", "4b", 0.25, 0.0196, 0.3129], ["Na", "4b", 0.25, 0.298, 0.4268], ["Lu", "4b", 0.25, 0.2277, 0.9253], ["C", "4b", 0.25, 0.0137, 0.7012], ["C", "8c", 0.0018, 0.2907, 0.7532], ["O", "4b", 0.25, 0.0138, 0.8895], ["O", "4b", 0.25, 0.1199, 0.6192], ["O", "4b", 0.25, 0.4125, 0.1073], ["O", "8c", 0.0149, 0.1876, 0.8398], ["O", "8c", 0.1103, 0.358, 0.734], ["O", "8c", 0.1144, 0.1712, 0.1916]], "relaxed_in": "r²SCAN", "starting_structure": "a guess, made by putting other elements into another crystal's structure, and relaxing or resizing it with learned potentials"}, "ground_state": {"method": "r²SCAN", "program": "dft", "energy_above_hull_meV_per_atom": 0, "magnetic_order": "none"}, "run_times": {"this_property": ["r²SCAN single point with band energies, 5 runs (32 atoms, 32 k-points): from 21 s (bands at 32 k-points) to 3.0 min (bands at 320 k-points) on 16 vCPUs (Intel Xeon), summing to 7.8 min.", "BoltzTraP2, band interpolation and Boltzmann transport (32 atoms, 7 bands, 307 irreducible k-points): 5 s on 4 vCPUs (AMD EPYC).", "Together these used 2.1 vCPU-hours."]}}